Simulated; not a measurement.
{"title": "Diffusion of Pt through Nb₂N, as an interstitial", "series": ["Guests in Nb₂N, between the sites", "Pt in conducting nitrides, between the sites"], "method": "Plane-wave PAW DFT in our DFT code, in a neutral periodic cell of the ideal crystal, of fixed size, at 0 K, with no zero-point energy or spin–orbit coupling. The learned potential PET-OMat-S 1.0 proposed starting structures, and gives none of the values. r²SCAN relaxed them with quicker settings: a 2×2×2 k-mesh, a smearing of 0.2 eV, coarser grids, larger cores for a host's late metals, and plane waves that fade out around 390 eV. r²SCAN's energies are single points at those structures, on a 6×6×6 mesh (interpolated from a coarser one) with that cutoff at 570 eV and a search for lower electronic and magnetic states, and are extrapolated from a smearing of 0.1 eV to none. PBEsol, RPBE and optB86b-vdW gave single points on the coarse mesh, with spin only where r²SCAN has moments and with those structures stretched to each one's own lattice, and take r²SCAN's correction for the mesh.", "search": "The potential found 13 forms and tried 84 paths between them. r²SCAN then made 23 relaxations, screened the saddles that could matter by single points, and made 15 climbing-image elastic bands, from bent starts. No saddle's vibrations were calculated. The search lets the guest push out a host atom that stays near, but adds no other defect to the ideal crystal. This is diffusion through the perfect lattice, while in a real film grain boundaries are often much faster.", "definitions": "The migration barrier is the highest saddle of the lowest path found on which the guest can travel without end, over the defect's lowest form. The highest saddle over the guest's own element is the solution energy plus the barrier. The guest comes from face-centred cubic Pt. A relaxation volume is by how much the defect would swell the crystal at a fixed shape (which the bulk modulus also assumes), and directions are on the conventional cell's three axes.", "known_errors": "Interstitials' barriers in compounds haven't been checked against measurements. In tests, a final mesh 1.6 times as dense moved 9 barriers by 0.01 eV on average (0.4% of their size, and 0.03 eV at most), and 21 vacancies' formation energies by 0.03 eV on average (1.4% of their size, and 0.13 eV at most). Cells of twice the size moved 14 barriers by 0.09 eV on average (3.0% of their size, and 0.39 eV at most), and 12 vacancies' formation energies by 0.07 eV on average (2.3% of their size, and 0.29 eV at most). VASP in our DFT code's place moved 7 barriers by 0.01 eV on average (0.3% of their size, and 0.02 eV at most), and 4 vacancies' formation energies by 0.01 eV on average (0.3% of their size, and 0.02 eV at most). The search can miss a lower path or form. Of 53 routes that a test searched again, twice as hard and with other potentials, 4 ended with a saddle or a resting form over 0.1 eV lower, and 2 with one that much higher, by up to 23% of the barrier. ", "doubts": ["Some of these results are doubtful; see the notes after them."], "host": {"name": "Nb₂N", "structure": "ε-Fe₂N type, a hexagonal metal with half its octahedral holes filled", "space_group": "P-31m (162)", "r²SCAN lattice constants, Å": [5.304, 5.304, 4.977], "r²SCAN bulk modulus, GPa": 270, "supercell": "108 sites, at least 11.72 Å from their images", "formation energy, eV per atom": {"r²SCAN": -1.05, "PBEsol": -1.07, "RPBE": -0.81, "optB86b-vdW": -1.05}, "r²SCAN mean Bader charges, e": {"Nb": 0.89, "N": -1.78}, "r²SCAN chemical potentials, in eV from the pure elements'": {"Nb-rich": {"Nb": 0.0, "N": -3.15}, "N-rich": {"Nb": -1.58, "N": 0.0}}}, "values": {"migration barrier, eV": {"r²SCAN": 0.93, "PBEsol": 0.86, "RPBE": 0.88, "optB86b-vdW": 0.82}, "solution energy, eV": {"r²SCAN": 5.5, "PBEsol": 5.71, "RPBE": 5.43, "optB86b-vdW": 5.47}, "highest saddle over the guest's own element, eV": {"r²SCAN": 6.43, "PBEsol": 6.56, "RPBE": 6.32, "optB86b-vdW": 6.29}, "directions": "That barrier is for travel within the (0 0 1) plane or any equivalent.", "migration barrier in all three dimensions, eV": {"r²SCAN": 1.86, "PBEsol": 2.03, "RPBE": 1.72, "optB86b-vdW": 1.94}, "agreement": "r²SCAN, PBEsol, RPBE and optB86b-vdW put the migration barrier from 0.82 to 0.93 eV, a spread of 12% of r²SCAN's value."}, "rates": {"about": "Each is log₁₀ of a rate in s⁻¹, as ν exp(−E/kT) with that functional's energy. ν is 3.1 THz, the frequency in a sine-shaped well of the limiting hop's r²SCAN height, length and mass. That leaves out the entropy and the number of equivalent hops, which can add two or more decades, and an error of 0.1 eV is 0.75 decades at 400 °C.", "one interstitial's passages over the highest saddle": {"100 °C": {"r²SCAN": -0.1, "PBEsol": 0.9, "RPBE": 0.6, "optB86b-vdW": 1.4}, "400 °C": {"r²SCAN": 5.5, "PBEsol": 6.1, "RPBE": 5.9, "optB86b-vdW": 6.4}, "800 °C": {"r²SCAN": 8.1, "PBEsol": 8.5, "RPBE": 8.4, "optB86b-vdW": 8.7}}}, "the lowest form, in r²SCAN": {"form": "The guest lies off the sites, 2.17 Å from the nearest.", "guest's nearest atoms' distances, Å": {"Nb": [2.45, 2.45, 2.45, 2.45, 2.45, 2.45], "N": [2.66, 2.66, 3.07, 3.07, 3.07, 3.07, 3.07, 3.07]}, "guest's Bader charge, e": -1.19, "guest's Bader volume, Å³": 17.5, "guest's moment, μB": 0.0, "relaxation volume, Å³": 18.3, "atoms around the guest (x y z from it, Å)": "Nb 0.99 -1.71 1.46; Nb -1.97 0.00 1.46; Nb -0.99 -1.71 -1.46; Nb 0.98 1.71 1.46; Nb 1.97 0.00 -1.46; Nb -0.98 1.71 -1.46; N 0.00 0.00 2.66; N 0.00 0.00 -2.66; N 0.00 -3.07 0.00; N 2.66 -1.53 0.00; N -2.66 -1.54 0.00; N 2.66 1.54 0.00; N -2.66 1.54 0.00; N 0.00 3.07 0.00"}, "the highest saddle, in r²SCAN": {"on a hop in which": "the guest moves 1.47 Å", "guest's nearest atoms' distances, Å": {"Nb": [2.3, 2.3, 2.68, 2.68, 2.68, 2.68], "N": [2.77, 2.77]}, "guest's Bader charge, e": -1.29, "guest's Bader volume, Å³": 18.9, "guest's moment, μB": 0.0, "relaxation volume, Å³": 18.6, "atoms around the guest (x y z from it, Å)": "Nb 0.72 -1.24 1.80; Nb -0.72 1.24 -1.79; Nb 0.39 2.32 1.28; Nb -2.20 0.82 1.28; Nb -0.39 -2.32 -1.29; Nb 2.20 -0.82 -1.29; N 1.39 -2.40 -0.01; N -1.39 2.40 0.00; N 1.31 0.80 -2.59; N -1.35 -0.74 -2.59; N -1.31 -0.80 2.59; N 1.35 0.74 2.59; Nb 3.03 0.73 1.27; Nb -2.15 -2.26 1.27; Nb 2.15 2.26 -1.27; Nb -3.03 -0.74 -1.27"}, "path": {"about": "Energies here are r²SCAN's with the quicker settings, over form A, which is the lowest with the final ones. These hops can be repeated without end, and each round advances the guest by 2.65 Å along [1 1 0] on average.", "forms": {"A": {"energy, eV": 0.0, "form": "The guest lies off the sites, 2.17 Å from the nearest."}, "B": {"energy, eV": 0.04, "form": "The guest lies off the sites, 1.69 Å from the nearest."}}, "hops": [{"from": "B", "to": "B", "in which": "the guest moves 1.47 Å", "top, eV": 0.91}, {"from": "B", "to": "B", "in which": "the guest moves 1.38 Å", "top, eV": 0.43}]}, "notes_on_the_results": {"doubts": ["With the quicker settings r²SCAN also found a structure 1.17 eV under the lowest interstitial, in which the defect has come apart or disordered the host. It isn't counted."]}, "run_times": ["r²SCAN relaxation of the perfect supercell, in our DFT code (108 atoms): 61 s on 16 vCPUs (AMD EPYC).", "r²SCAN single points at the full cutoff, on the fine mesh with a search for lower electronic states, and on the coarse mesh, in our DFT code, 6 runs (108 to 109 atoms): 33 to 53 s each on one H100.", "single points in PBEsol, RPBE, optB86b-vdW, in our DFT code, 2 runs (108 to 109 atoms): 14 to 32 s each on one H100.", "relaxations of a reference crystal or molecule in each functional, in our DFT code, 8 runs (1 to 9 atoms): 7 to 118 s each on 8 vCPUs (AMD EPYC).", "a search for forms and paths with the learned potential PET-OMat-S 1.0, which only proposes structures (109 atoms): 1,307 s on 8 vCPUs (Intel Xeon).", "a stretch of the search for the lowest path, which is many r²SCAN relaxations and elastic bands, in our DFT code (109 atoms): 450 s on one H100."]}